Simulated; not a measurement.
{"title": "Zn dissolved in ordered Ti₂CN", "series": ["Guests in ordered Ti₂CN, between the sites", "Guests in ordered Ti₂CN, on the C site", "Guests in ordered Ti₂CN, on the N site", "Guests in ordered Ti₂CN, on the Ti site", "Zn in conducting nitrides, between the sites", "Zn in conducting nitrides, on a metal's site", "Zn in conducting nitrides, on a non-metal's site"], "method": "Plane-wave PAW DFT in our DFT code, in a neutral periodic cell of the ideal crystal, of fixed size, at 0 K, with no zero-point energy or spin–orbit coupling. The learned potential PET-OMat-S 1.0 proposed starting structures, and gives none of the values. r²SCAN relaxed them with quicker settings: a 2×2×2 k-mesh, a smearing of 0.2 eV, coarser grids, larger cores for a host's late metals, and plane waves that fade out around 390 eV. r²SCAN's energies are single points at those structures, on a 6×6×6 mesh (interpolated from a coarser one) with that cutoff at 510 eV and a search for lower electronic and magnetic states, and are extrapolated from a smearing of 0.1 eV to none. PBEsol, RPBE and optB86b-vdW gave single points on the coarse mesh, with spin only where r²SCAN has moments and with those structures stretched to each one's own lattice, and take r²SCAN's correction for the mesh.", "definitions": "A solution energy is that of putting one guest atom in the crystal, and is positive where that costs energy. The guest comes from hexagonal close-packed Zn. A removed host atom joins its own pure element (hexagonal close-packed Ti; diamond; N₂ gas), so energies for different sites aren't for one equilibrium. A relaxation volume is by how much the defect would swell the crystal at a fixed shape (which the bulk modulus also assumes), from the cell's pressure. The strain energy is roughly what that swelling would take off the solution energy, and hasn't been taken off.", "known_errors": "These solution energies haven't been checked against measurements. In tests, a final mesh 1.6 times as dense moved 9 solution energies by 0.03 eV on average (0.9% of their size, and 0.06 eV at most). Cells of twice the size moved 15 solution energies by 0.05 eV on average (1.4% of their size, and 0.19 eV at most). VASP in our DFT code's place moved 9 solution energies by 0.01 eV on average (0.3% of their size, and 0.03 eV at most).", "host": {"name": "ordered Ti₂CN", "structure": "rock salt with C and N in the γ-LiFeO₂ order, as a model of the random alloy", "space_group": "I4_1/amd (141)", "r²SCAN lattice constants, Å": [4.272, 4.272, 8.582], "r²SCAN bulk modulus, GPa": 280, "supercell": "128 sites, at least 12.08 Å from their images", "formation energy, eV per atom": {"r²SCAN": -1.54, "PBEsol": -1.47, "RPBE": -1.24, "optB86b-vdW": -1.49}, "r²SCAN mean Bader charges, e": {"Ti": 1.83, "C": -1.9, "N": -1.76}}, "sites": {"on the Ti site": {"solution energy, eV": {"against pure Ti": {"r²SCAN": 4.7, "PBEsol": 4.92, "RPBE": 4.59, "optB86b-vdW": 4.83}}, "agreement": "r²SCAN, PBEsol, RPBE and optB86b-vdW put it from 4.59 to 4.92 eV, a spread of 7% of r²SCAN's value.", "in r²SCAN": {"guest's nearest atoms' distances, Å": {"C": [2.13, 2.16, 2.16], "N": [2.22, 2.22, 2.3]}, "guest's Bader charge, e": 1.1, "guest's Bader volume, Å³": 8.6, "guest's moment, μB": 0.0, "relaxation volume, Å³": 1.3, "those distances in the perfect crystal, Å": {"C": [2.12, 2.14, 2.14], "N": [2.14, 2.14, 2.17]}, "guest's distance from the site, Å": 0.07, "largest move of a host atom, Å": 0.09, "strain energy of the fixed cell, eV": 0.0, "atoms around the guest (x y z from it, Å)": "C 0.00 0.00 2.13; C 0.00 2.16 -0.10; C 0.00 -2.16 -0.10; N 2.22 0.00 -0.10; N -2.22 0.00 -0.10; N 0.00 0.00 -2.30; Ti 0.00 -2.12 2.01; Ti 0.00 2.12 2.01; Ti 2.13 0.00 2.07; Ti -2.13 0.00 2.07; Ti 2.13 -2.12 -0.11; Ti 2.13 2.12 -0.11; Ti -2.14 -2.12 -0.11; Ti -2.14 2.12 -0.11; Ti 0.00 -2.12 -2.20; Ti 0.00 2.12 -2.20; Ti 2.12 0.00 -2.25; Ti -2.12 0.00 -2.25"}}, "on the C site": {"solution energy, eV": {"against pure C": {"r²SCAN": 5.1, "PBEsol": 4.51, "RPBE": 4.67, "optB86b-vdW": 4.6}}, "agreement": "r²SCAN, PBEsol, RPBE and optB86b-vdW put it from 4.51 to 5.10 eV, a spread of 12% of r²SCAN's value.", "in r²SCAN": {"guest's nearest atoms' distances, Å": {"Ti": [2.32, 2.32, 2.32, 2.32, 2.35, 2.35]}, "guest's Bader charge, e": -0.82, "guest's Bader volume, Å³": 14.8, "guest's moment, μB": 0.0, "relaxation volume, Å³": 10.1, "those distances in the perfect crystal, Å": {"Ti": [2.12, 2.12, 2.14, 2.14, 2.14, 2.14]}, "guest's distance from the site, Å": 0.0, "largest move of a host atom, Å": 0.23, "strain energy of the fixed cell, eV": 0.07, "atoms around the guest (x y z from it, Å)": "Ti 0.00 -2.32 0.00; Ti 0.00 2.32 0.00; Ti -2.32 0.00 -0.01; Ti 2.32 0.00 -0.01; Ti 0.00 0.00 2.35; Ti 0.00 0.00 -2.35; C 0.00 -2.14 2.14; C 0.00 2.14 2.14; C -2.14 0.00 -2.15; C 2.14 0.00 -2.15; N -2.15 -2.15 0.00; N -2.15 2.15 0.00; N 2.15 -2.15 0.00; N 2.15 2.15 0.00; N 0.00 -2.15 -2.15; N 0.00 2.15 -2.15; N -2.15 0.00 2.16; N 2.15 0.00 2.16"}}, "on the N site": {"solution energy, eV": {"against pure N": {"r²SCAN": 6.67, "PBEsol": 6.33, "RPBE": 5.67, "optB86b-vdW": 6.34}}, "agreement": "r²SCAN, PBEsol, RPBE and optB86b-vdW put it from 5.67 to 6.67 eV, a spread of 15% of r²SCAN's value.", "in r²SCAN": {"guest's nearest atoms' distances, Å": {"Ti": [2.34, 2.35, 2.36, 2.36, 2.36, 2.36], "C": [3.03, 3.03, 3.03, 3.03, 3.04, 3.04, 3.04, 3.04]}, "guest's Bader charge, e": -0.69, "guest's Bader volume, Å³": 14.6, "guest's moment, μB": 0.0, "relaxation volume, Å³": 12.0, "those distances in the perfect crystal, Å": {"Ti": [2.14, 2.14, 2.14, 2.14, 2.17, 2.17]}, "guest's distance from the site, Å": 0.0, "largest move of a host atom, Å": 0.23, "strain energy of the fixed cell, eV": 0.1, "atoms around the guest (x y z from it, Å)": "Ti 0.00 0.00 -2.34; Ti 0.00 0.00 2.35; Ti 0.00 2.36 -0.01; Ti 0.00 -2.36 -0.01; Ti -2.36 0.00 0.01; Ti 2.36 0.00 0.01; C -2.14 2.14 0.00; C 2.14 2.14 0.00; C -2.14 -2.14 0.00; C 2.14 -2.14 0.00; C 0.00 -2.15 -2.15; C 0.00 2.15 -2.15; C -2.15 0.00 2.16; C 2.15 0.00 2.16; N 0.00 -2.15 2.17; N 0.00 2.15 2.17; N -2.15 0.00 -2.17; N 2.15 0.00 -2.17"}}, "added, as an interstitial": {"solution energy, eV": {"r²SCAN": 8.02, "PBEsol": 7.98, "RPBE": 7.81, "optB86b-vdW": 7.97}, "agreement": "r²SCAN, PBEsol, RPBE and optB86b-vdW put it from 7.81 to 8.02 eV, a spread of 3% of r²SCAN's value.", "in r²SCAN": {"form": "The guest lies off the sites, 1.82 Å from the nearest.", "guest's nearest atoms' distances, Å": {"N": [1.92, 1.92], "C": [1.94, 1.94], "Ti": [2.22, 2.22, 2.26, 2.26]}, "guest's Bader charge, e": 0.66, "guest's Bader volume, Å³": 7.8, "guest's moment, μB": 0.0, "relaxation volume, Å³": 19.3, "atoms around the guest (x y z from it, Å)": "N 1.12 -1.08 1.12; N -1.12 -1.08 -1.12; C 1.10 1.15 -1.11; C -1.10 1.15 1.11; Ti 1.33 -1.19 -1.31; Ti -1.34 -1.19 1.31; Ti -1.24 1.40 -1.26; Ti 1.24 1.41 1.26", "strain energy of the fixed cell, eV": 0.26}}}, "run_times": ["r²SCAN relaxation of the perfect supercell, in our DFT code (128 atoms): 63 s on 16 vCPUs (AMD EPYC).", "r²SCAN single points at the full cutoff, on the fine mesh with a search for lower electronic states, and on the coarse mesh, in our DFT code (128 atoms): 909 s on 16 vCPUs (AMD EPYC).", "single points in PBEsol, RPBE, optB86b-vdW, in our DFT code (128 atoms): 143 s on 8 vCPUs (AMD EPYC).", "relaxations of a reference crystal or molecule in each functional, in our DFT code, 10 runs (2 to 8 atoms): 5 to 119 s each on 8 vCPUs (AMD EPYC).", "a search for single sites' forms with the learned potential PET-OMat-S 1.0, which only proposes structures, 3 runs (128 atoms): 45 to 55 s each on 4 vCPUs (Intel Xeon).", "r²SCAN relaxations of one site, in our DFT code, 3 runs (128 atoms): 82 to 184 s each on 8 vCPUs (AMD EPYC 9755).", "r²SCAN single points at the full cutoff, on the fine mesh with a search for lower electronic states, and on the coarse mesh, in our DFT code, 6 runs (128 to 129 atoms): 39 to 54 s each on one H100.", "single points in PBEsol, RPBE, optB86b-vdW, in our DFT code, 4 runs (128 to 129 atoms): 10 to 21 s each on one H100.", "a search for forms and paths with the learned potential PET-OMat-S 1.0, which only proposes structures (129 atoms): 775 s on 8 vCPUs (AMD EPYC).", "a stretch of the search for the lowest path, which is many r²SCAN relaxations and elastic bands, in our DFT code (129 atoms): 105 s on one H100."]}